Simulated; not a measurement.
{"formula": "K2SrNb6F18", "space_group": "R-3", "property": "band gap", "method": {"name": "HSE06, without phonons or spin–orbit coupling, but for the values that name the coupling", "program": "dft", "known_error": "We have no test on such crystals, and in our tests on other compounds of early transition metals HSE06 was usually wider than the measured gap, mostly an edge of absorption, by 0.4 to 1.0 eV."}, "notes": ["Coordinates of k are in the reciprocal axes of the conventional cell."], "values": {"band_gap_eV": 2.22, "gap_type": "direct", "valence_top_at": "zone-boundary point k = (0, 0.5, 1)", "conduction_bottom_at": "zone-boundary point k = (0, 0.5, 1)", "least_direct_gap_eV": 2.22, "band_gap_with_spin_orbit_eV": 2.21}, "structure": {"cell": {"a": 7.886, "c": 22.657}, "sites": [["K", "6c", 0, 0, 0.2781], ["Sr", "3a", 0, 0, 0], ["Nb", "18f", 0.0397, 0.2186, 0.5494], ["F", "18f", 0.0414, 0.2313, 0.392], ["F", "18f", 0.0459, 0.2711, 0.9383], ["F", "18f", 0.062, 0.2397, 0.1684]], "relaxed_in": "r²SCAN", "starting_structure": "a guess, made by putting other elements into another crystal's structure, and relaxing or resizing it with learned potentials"}, "ground_state": {"method": "r²SCAN", "program": "dft", "energy_above_hull_meV_per_atom": 0, "band_gap_eV": 1.64, "magnetic_order": "none"}, "notes_on_the_results": {"notes": ["The conduction bands are as low at the zone-boundary point k = (0.5, 0, 0.5), to within 0.01 eV.", "The gap with spin–orbit coupling is HSE06's, less the 0.01 eV that the coupling takes from the gap in r²SCAN on this structure."]}, "run_times": {"this_property": ["HSE06 single point with band energies (27 atoms, 25 k-points, bands at 4 k-points): 77 s on 16 vCPUs (Intel Xeon).", "r²SCAN+SOC single point with band energies (27 atoms, 25 k-points, with a search for the band edges over many further k-points): 43 s on 16 vCPUs (Intel Xeon).", "Together these used 32 vCPU-minutes.", "Of these, the runs added for a study of the band edges with spin–orbit coupling (methods run: r²SCAN+SOC) used 11 vCPU-minutes.", "A calculation may also rest on runs that weren't added for it."]}}